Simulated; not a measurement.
{"formula": "Mg2VRh3", "space_group": "Cmmm", "property": "orbital make-up of the electronic states", "method": {"name": "r²SCAN, with Löwdin's projections of the states", "program": "our DFT code", "known_error": "In our tests on 61 crystals, our DFT code and VASP agreed within 0.05 eV on a centre and 1 point on a share nine times in ten, but another choice of orbitals often changes a share by 10 to 60% of itself, and typically moves a centre by 0.1 eV, or by 0.3 for an early metal's d and 0.7 for a metal's p."}, "notes": ["Our DFT code projects the states on free atoms' orbitals, made orthogonal by Löwdin's method, and our own script averages over energy, so counts and shares are approximate.", "A shell's centre is the mean energy of the middle 80% of its filled states, over all its element's atoms, and its marks are the means around their 10% and 90% points. Its count includes its share of the bonds, so a formally empty shell has one too.", "Energies are from the Fermi level, and states are counted down to −12 eV, or −17 for V 3d. A shell may have gaps between its marks, so its centre is a mean and needn't be a level. Weight in a distant band can pull a mark far out, and the centre too.", "Densities of states are of both spins, and are converged to about 5%, except beside narrow peaks and in dips. Those at the Fermi level are averaged over about 0.1 eV, so beside a steep edge they take in its tail.", "The rest of the states lies in shells that aren't named, such as most elements' outer s, or in no orbital, as between the atoms. Most metals' empty p shells aren't projected on, so their neighbours' counts and shares take in part of that weight."], "caution": "The crystal's structure or ground state is in some doubt; see the notes after the results.", "structure": {"cell": {"a": 4.309, "b": 12.917, "c": 6.162}, "sites": [["Mg", "2a", 0, 0, 0], ["Mg", "2d", 0, 0, 0.5], ["Mg", "4i", 0, 0.3332, 0], ["V", "4j", 0, 0.3387, 0.5], ["Rh", "4l", 0, 0.5, 0.2605], ["Rh", "8n", 0, 0.1719, 0.2706]], "relaxed_in": "r²SCAN", "starting_structure": "a guess, made by putting other elements into another crystal's structure, and relaxing or resizing it with learned potentials"}, "values": {"filled_shells": {"V 3d": {"electrons_per_atom": 3.7, "centre_eV": -2.95, "lower_mark_eV": -4.7, "upper_mark_eV": -0.7}, "Rh 4d": {"electrons_per_atom": 8.6, "centre_eV": -2.94, "lower_mark_eV": -4.6, "upper_mark_eV": -1.4}}, "states_at_the_fermi_level_per_eV_per_atom": 0.29, "mean_states_per_eV_per_atom_in_ranges_from_the_fermi_level": {"−1.5 to 0 eV": 0.54, "−0.3 to 0 eV": 0.29, "0 to 0.3 eV": 0.51, "0 to 1.5 eV": 1.01}, "shares_at_the_fermi_level_percent": {"Rh 4d": 53, "V 3d": 31, "the rest": 16}, "states_at_the_fermi_level_per_eV_per_atom_of_its_element": {"V 3d": 0.54, "Rh 4d": 0.3}}, "ground_state": {"method": "r²SCAN", "program": "our DFT code", "energy_above_hull_meV_per_atom": 0, "magnetic_order": "none"}, "notes_on_the_results": {"notes": ["Within 1.5 eV of the Fermi level the density of states, per eV and atom and averaged over about 0.1 eV, is highest (1.59) at +0.70 eV. It stays above half of that from +0.23 to +1.13 eV. Within 1.5 eV of the Fermi level it is lowest (0.27) at +0.05 eV.", "The remaining notes are on the crystal's structure and ground state.", "Learned potentials relaxed some other structures of this formula and put them higher, and DFT didn't calculate them, so one may still be lower."]}, "run_times": {"this_property": ["Our DFT code, r²SCAN single point with density of states (12 atoms, 486 k-points, 2,816-point k-mesh for the density of states): 39 s on 16 vCPUs (AMD EPYC)."]}}